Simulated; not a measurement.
{"series": "OH replaced by X (0.7 per nm², or 1/3 for each (1×1) cell of the unreconstructed face), on β-Si₃N₄(0001) with 6.0 OH and 6.0 NH per nm²", "what_changes": "the halogen X", "about": "These values are gathered from the members' own records, and the series may have further members that aren't given here. A pair of members is compared in the methods that have both. The methods disagree on it if two put it in opposite orders, each by more than any stated margin, and it's otherwise too close to tell if one is within that margin. Signs are counted likewise. A percentage is null where the mean size is within the margin. Agreement between methods doesn't show that they're right.", "quantities": [{"quantity": "the mean energy of OH(surface) + HX(g) → X(surface) + H₂O(g), in eV", "methods_and_checks": ["r²SCAN+rVV10, on the lowest structures that a search on learned potentials and DFT's relaxations found. A mean or a change counts from the starting surface. RPBE, rev-vdW-DF2 and HSE06 are single points on the r²SCAN+rVV10 structures and lattice, and of those only rev-vdW-DF2 has dispersion. The cell keeps the untreated lattice, so a modified layer can be strained. Energies have no zero-point, thermal or spin–orbit terms, and none is a barrier. These values haven't been checked against measurements. "], "members": [{"member": "F", "note": "The added atoms lie on the surface, and break none of its back bonds. Its own record lists a doubt.", "r²SCAN+rVV10": -0.35, "RPBE": -0.42, "rev-vdW-DF2": -0.3, "HSE06": -0.36}, {"member": "Cl", "note": "The added atoms lie on the surface, and break none of its back bonds. Its own record lists a doubt.", "r²SCAN+rVV10": 0.31, "RPBE": 0.29, "rev-vdW-DF2": 0.29, "HSE06": 0.32}, {"member": "Br", "note": "The added atoms lie on the surface, and break none of its back bonds. Its own record lists a doubt.", "r²SCAN+rVV10": 0.39, "RPBE": 0.39, "rev-vdW-DF2": 0.36, "HSE06": 0.41}], "agreement": {"margin": 0.03, "all methods": {"on_each_member's_sign": {"agree": 3, "disagree": 0}, "on_each_pair's_order": {"agree": 3, "disagree": 0}}, "RPBE against r²SCAN+rVV10": {"on_each_member's_sign": {"agree": 3, "disagree": 0}, "on_each_pair's_order": {"agree": 3, "disagree": 0}, "mean_difference": -0.03, "mean_absolute_difference_as_percent_of_the_mean_size": 8.6, "mean_absolute_difference_in_changes_between_members_as_percent_of_their_mean_size": 9.5}, "rev-vdW-DF2 against r²SCAN+rVV10": {"on_each_member's_sign": {"agree": 3, "disagree": 0}, "on_each_pair's_order": {"agree": 3, "disagree": 0}, "mean_difference": 0.0, "mean_absolute_difference_as_percent_of_the_mean_size": 9.5, "mean_absolute_difference_in_changes_between_members_as_percent_of_their_mean_size": 10.8}, "HSE06 against r²SCAN+rVV10": {"on_each_member's_sign": {"agree": 3, "disagree": 0}, "on_each_pair's_order": {"agree": 3, "disagree": 0}, "mean_difference": 0.00667, "mean_absolute_difference_as_percent_of_the_mean_size": 3.8, "mean_absolute_difference_in_changes_between_members_as_percent_of_their_mean_size": 4.1}}}, {"quantity": "the rise of the vacuum level over the slab's inside, in eV", "methods_and_checks": ["r²SCAN+rVV10, on the lowest structures that a search on learned potentials and DFT's relaxations found. A mean or a change counts from the starting surface. RPBE, rev-vdW-DF2 and HSE06 are single points on the r²SCAN+rVV10 structures and lattice, and of those only rev-vdW-DF2 has dispersion. The cell keeps the untreated lattice, so a modified layer can be strained. Energies have no zero-point, thermal or spin–orbit terms, and none is a barrier. These values haven't been checked against measurements. "], "members": [{"member": "F", "note": "Its own record lists a doubt.", "r²SCAN+rVV10": -0.04, "RPBE": -0.04, "rev-vdW-DF2": -0.04, "HSE06": -0.04}, {"member": "Cl", "note": "Its own record lists a doubt.", "r²SCAN+rVV10": -0.05, "RPBE": -0.04, "rev-vdW-DF2": -0.05, "HSE06": -0.05}, {"member": "Br", "note": "Its own record lists a doubt.", "r²SCAN+rVV10": -0.05, "RPBE": -0.05, "rev-vdW-DF2": -0.06, "HSE06": -0.05}], "agreement": {"margin": 0.03, "all methods": {"on_each_member's_sign": {"agree": 3, "disagree": 0}, "on_each_pair's_order": {"agree": 0, "disagree": 0, "too_close_to_tell": 3}}, "RPBE against r²SCAN+rVV10": {"on_each_member's_sign": {"agree": 3, "disagree": 0}, "on_each_pair's_order": {"agree": 0, "disagree": 0, "too_close_to_tell": 3}, "mean_difference": 0.00333, "mean_absolute_difference_as_percent_of_the_mean_size": 7.1, "mean_absolute_difference_in_changes_between_members_as_percent_of_their_mean_size": null}, "rev-vdW-DF2 against r²SCAN+rVV10": {"on_each_member's_sign": {"agree": 3, "disagree": 0}, "on_each_pair's_order": {"agree": 0, "disagree": 0, "too_close_to_tell": 3}, "mean_difference": -0.00333, "mean_absolute_difference_as_percent_of_the_mean_size": 7.1, "mean_absolute_difference_in_changes_between_members_as_percent_of_their_mean_size": null}, "HSE06 against r²SCAN+rVV10": {"on_each_member's_sign": {"agree": 3, "disagree": 0}, "on_each_pair's_order": {"agree": 0, "disagree": 0, "too_close_to_tell": 3}, "mean_difference": 0.0, "mean_absolute_difference_as_percent_of_the_mean_size": 0.0, "mean_absolute_difference_in_changes_between_members_as_percent_of_their_mean_size": null}}}]}